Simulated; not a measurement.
{"formula": "LiLuF4", "space_group": "I4_1/a", "property": "the elastic constants, and the bulk, shear and Young's moduli", "method": {"name": "small strains, starting from the crystal as relaxed in RPBE", "program": "our DFT code", "run_in": "RPBE", "as_run": ["Our DFT code strained the relaxed crystal, in RPBE."], "in_general": "The cell is strained slightly along each independent direction, its atoms are relaxed, and the elastic constants are read from the stresses, in the ground state's own method and magnetic order. The moduli are Hill's means for a dense polycrystal at 0 K. They say how a perfect crystal gives at first, and nothing of when it yields or breaks. Our DFT code, VASP or ABINIT gives the forces and stresses, and our own scripts fit the constants to them. Outside our DFT code they also relax the atoms, and they correct VASP's stress for its cutoff."}, "notes": ["Our DFT code strained the relaxed crystal, in RPBE."], "values": {"bulk_modulus_in_GPa": 72, "shear_modulus_in_GPa": 32, "Young's_modulus_in_GPa": 84}, "structure": {"origin_choice": 2, "cell": {"a": 5.275, "c": 10.819}, "sites": [["Li", "4a", 0, 0.25, 0.125], ["Lu", "4b", 0, 0.25, 0.625], ["F", "16f", 0.1703, 0.0361, 0.795]], "relaxed_in": "RPBE", "starting_structure": "a guess, made by putting other elements into another crystal's structure, and relaxing or resizing it with learned potentials"}, "notes_on_the_results": {"notes": ["Elastic constants in GPa (atoms relaxed under strains of about 1%, x along a and y in the plane of a and b): C₁₁ = 116, C₁₂ = 43.0, C₁₃ = 49.1, C₃₃ = 134, C₄₄ = 33.5, C₆₆ = 23.9, C₁₆ = 8.9.", "A polycrystal, by Hill's mean: bulk modulus 71.8 GPa, shear modulus 32.0 GPa, Young's modulus 83.7 GPa, Poisson's ratio 0.31."]}, "run_times": {"this_calculation": ["Our DFT code, RPBE relaxation in a fixed cell for the elastic constants, 3 runs (12 atoms, 128 k-points): from 16 s (1 step) to 24 s (4 steps) on 4 vCPUs, summing to 63 s.", "Our DFT code, RPBE relaxation in a fixed cell for the elastic constants, 2 runs (12 atoms, 128 k-points, 4 steps): 8 to 10 s each on 16 vCPUs.", "Together these used 9.0 vCPU-minutes."]}}